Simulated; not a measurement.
{"formula": "FrNbF6", "space_group": "P4_2/mcm", "property": "orbital make-up of the electronic states", "method": {"name": "r²SCAN, with Löwdin's projections of the states", "program": "our DFT code", "known_error": "In our tests on 61 crystals, our DFT code and VASP agreed within 0.05 eV on a centre and 1 point on a share nine times in ten, but another choice of orbitals often changes a share by 10 to 60% of itself, and typically moves a centre by 0.1 eV, or by 0.3 for an early metal's d and 0.7 for a metal's p."}, "notes": ["Our DFT code projects the states on free atoms' orbitals, made orthogonal by Löwdin's method, and our own script averages over energy, so counts and shares are approximate.", "A shell's centre is the mean energy of the middle 80% of its filled states, over all its element's atoms, and its marks are the means around their 10% and 90% points. Its count includes its share of the bonds, so a formally empty shell has one too.", "What a shell has below the lowest energy that is counted, as in the 2s bands of N, O and F, is left out, so its count can be short.", "Energies are from the valence-band top, and states are counted down to −12 eV. A shell may have gaps between its marks, so its centre is a mean and needn't be a level. Weight in a distant band can pull a mark far out, and the centre too.", "The shares of the highest filled and the lowest empty state are means over any states that are degenerate with them. Those within 0.3 eV can differ, since a flatter band nearby can outweigh that state.", "The rest of the states lies in shells that aren't named, such as most elements' outer s, or in no orbital, as between the atoms. Most metals' empty p shells aren't projected on, so their neighbours' counts and shares take in part of that weight.", "The values leave out spin–orbit coupling.", "The remaining notes are on the crystal's structure and ground state.", "Rough estimates, from structures that learned potentials relaxed, put some other structures of this formula higher, and DFT didn't calculate them.", "Nearly all the compounds of Fr from which the hull is built are copies of like elements' compounds, so a missing competing phase is likelier than usual.", "The gap of a halide in r²SCAN is typically 25 to 35% too narrow, by our tests.", "With spin–orbit coupling a gap in r²SCAN is usually too narrow, so it needn't be nearer the real one than the gap without."], "values": {"filled_shells": {"Nb 4d": {"electrons_per_atom": 2.2, "centre_eV": -2.64, "lower_mark_eV": -3.5, "upper_mark_eV": -2.1}, "F 2p": {"electrons_per_atom": 5.5, "centre_eV": -1.13, "lower_mark_eV": -2.9, "upper_mark_eV": -0.1}}, "shares_within_0.3_eV_of_the_valence_band_top_percent": {"F 2p": 98, "the rest": 2}, "shares_within_0.3_eV_of_the_conduction_band_bottom_percent": {"Nb 4d": 70, "F 2p": 24, "the rest": 7}, "shares_of_the_highest_filled_state_percent": {"F 2p": 94, "the rest": 6}, "shares_of_the_lowest_empty_state_percent": {"Nb 4d": 63, "F 2p": 24, "the rest": 14}}, "structure": {"cell": {"a": 5.792, "c": 10.438}, "sites": [["Fr", "2b", 0, 0, 0.25], ["Nb", "2c", 0.5, 0.5, 0], ["F", "4i", 0.2665, 0.2665, 0], ["F", "8o", 0.3355, 0.3355, 0.3714]], "relaxed_in": "r²SCAN", "starting_structure": "a guess, made by putting other elements into another crystal's structure, with its cell estimated from like compounds, by learned potentials and a fit to DFT's volumes"}, "ground_state": {"method": "r²SCAN", "program": "our DFT code", "energy_above_hull_meV_per_atom": 0, "magnetic_order": "none"}, "run_times": {"this_property": ["Our DFT code, r²SCAN single point with density of states (16 atoms, 75 k-points, 600-point k-mesh for the density of states): 52 s on 16 vCPUs (Intel Xeon)."]}}